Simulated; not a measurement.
{"formula": "CaSb2O4", "space_group": "P4_2/mbc", "property": "band gap", "method": {"name": "HSE06, without phonons or spin–orbit coupling, but for the values that name the coupling", "program": "dft", "known_error": "In our tests on 31 oxides and halides of Zn, Cd, Ga, In, Ge, Sn or Sb, HSE06's gap was nearly always narrower than the measured one, by 0.55 eV on average."}, "notes": ["The change that spin–orbit coupling makes to the gap is from HSE06 made self-consistent with it."], "caution": "The crystal's structure or ground state is in some doubt; see the notes after the results.", "structure": {"cell": {"a": 9.166, "c": 6.24}, "sites": [["Ca", "4d", 0, 0.5, 0.25], ["Sb", "8h", 0.1752, 0.184, 0], ["O", "8g", 0.1832, 0.6832, 0.25], ["O", "8h", 0.1449, 0.3906, 0]], "relaxed_in": "r²SCAN", "starting_structure": "a guess, made by putting other elements into another crystal's structure, and relaxing or resizing it with learned potentials"}, "values": {"band_gap_eV": 3.61, "gap_type": "direct", "valence_top_at": "Γ", "conduction_bottom_at": "Γ", "least_direct_gap_eV": 3.61, "band_gap_with_spin_orbit_eV": 3.58, "least_direct_gap_with_spin_orbit_eV": 3.58}, "ground_state": {"method": "r²SCAN", "program": "dft", "energy_above_hull_meV_per_atom": 52, "band_gap_eV": 2.96, "band_gap_with_spin_orbit_eV": 2.94, "magnetic_order": "none"}, "notes_on_the_results": {"notes": ["The remaining notes are on the crystal's structure and ground state.", "Another structure of this formula, one built by analogy with a form of SrBi₂O₄, in space group C2/m, lies 50 meV per atom below the crystal."]}, "run_times": {"this_property": ["HSE06 single point, 2 runs (28 atoms): 25 s (8 k-points) and 44 s (16 k-points) on 16 vCPUs (Intel Xeon).", "HSE06+SOC single point (28 atoms, 8 k-points): 39 s on 32 vCPUs (AMD EPYC).", "Together these used 39 vCPU-minutes."]}}